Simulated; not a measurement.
{"reaction": "Zr(N(CH3)2)4 + cyclo[NHSiH2NHSiH2] → Zr(NHSiH2NHSiH2N(CH3)2)(N(CH3)2)3", "site": "cyclo[NHSiH2NHSiH2] stands for a silazane ring of two Si. The surface is silicon nitride.", "what": "Exchange, which opens the ring. It breaks Zr–N and Si–N, and makes Zr–N and Si–N.", "about": "In area-selective deposition, unwanted growth often starts at a few sites or flaws of the surface that should stay bare. This is one first reaction at such a site, of a precursor, a fragment of one, an inhibitor, a co-reactant or a by-product. The second reactant is a small molecule that stands for one site of a surface, and its other groups only cap the bonds that would go on into the solid. It's free in the gas, so it lacks the solid's stiffness, crowding and neighbouring sites, and a cap that bends round and binds can set a value or a trend. Each molecule is taken as a monomer, though some dimerise, as many of Al's do. The entropies and rates are those of two free molecules, so they don't give a chance of sticking to a surface. The reaction was listed by rule, so the same pair may react faster in another way, and its molecules may never have been made. A complex may be held by a cap, and needn't be the lowest. Formulas show which atoms were joined at the start, and no multiple bonds.", "method": {"program": "PySCF 2.15.1, in Gaussian basis sets with density fitting. Elements beyond Kr have scalar-relativistic core potentials, and lighter ones no relativity.", "search": "The learned potential OrbMol-v2 searched each molecule's shapes, conformers and spins. It sought the path from random guesses with the bonds half made, and by drawing the free molecules together, and followed each saddle down on both sides. Isomers of one complex are taken to interconvert freely.", "structures": "The lowest few forms of each molecule and the lowest path's saddles were relaxed in ωB97X-D3(BJ), in def2-TZVP with def2-SVP on C and H. So were that path's intermediates, and the reactants' complex and the deepest one where the potential binds them by over 34 kJ/mol, in one whole spin. That functional also gave the harmonic vibrations (by finite differences), the dipoles, the Mayer bond orders and the Hirshfeld charges, whose free atoms are spherical, spin-restricted Hartree–Fock ones.", "energies": "Single points on those structures in def2-TZVPD, with no counterpoise correction. ωB97M-V is the main method, and each molecule has the spin that is lowest in it. Open shells are unrestricted, and so is a singlet saddle, pair's complex or molecule with a partly filled d shell, where ωB97X-D3(BJ) finds that lower. Those states were tested for stability only in that functional, from which the others start. The d⁰ molecules of Cr, Ru and Os were tested too, unless a doubt says otherwise, but are taken as open shells only where all four functionals prefer that by 8 kJ/mol or more, since exact exchange favours it. Other singlet molecules are restricted and untested. r²SCAN has no exact exchange, and usually puts barriers too low. Spin–orbit coupling is left out, but for the levels of free O, OH and halogen atoms, which are from separate first-order PBE0 runs in our DFT code.", "thermal_terms": "Ideal gases at 1 bar, of rigid rotors with unscaled harmonic vibrations, each in one conformer. The entropy of modes under about 100 cm⁻¹ is damped by Grimme's formula. All the methods share these terms.", "rates": "Transition-state theory from the free reactants over each saddle, with Eckart's tunnelling. That is in series with their meeting, as hard spheres 5 Å across, and with the products' parting, by detailed balance with such a meeting (or for a single product, with its falling apart at kT/h). They're forward rates, in the limit of high pressure, with any complex in a steady state. An error of 10 kJ/mol changes one eightfold at 300 °C. The shared entropies' error can be tenfold too, and isn't in the spread."}, "known_errors": ["Against measurements on small molecules, ωB97M-V missed three of our five marks. Its reaction enthalpies are off by 7 kJ/mol on average (8%) in 27 cases with no transition metal, which passed, and by 20 (24%) in 14 with one, which missed. Its 16 rates of abstraction are off threefold on average, which passed. Its 12 other rates are off twentyfold, and their changes between like cases by 106%, which missed. The worst are its only two of transition metals: Ti(NMe2)4 with NH3 is ten million times too slow, for no known reason, and Fe(CO)4 with H2, which changes spin, 20,000 times too fast. Its 20 activation energies are off by 7 kJ/mol (42%), which missed. In that order CCSD(T), which lacks that Ti case, is off by 6%, 16%, elevenfold, eightfold and 21%. Four more cases have no calculated rate. Nearly all the rates are of silanes and germanes, and none is of Mo, W, Ru, Rh or Ir, nor of an exchange between centres, a silylation, an addition to an oxo or a transfer of O.", "In 47 random cases with a rate, most of them small, a separate search from other random starts gave one over ten times higher in 1 (2%), by 300,000 times, and over ten times lower in 2.", "DFT refines only the potential's lowest saddle for a stage, unless that fails. ", "No site's model was checked against a measurement on a surface. So a small difference between two sites may be chance."], "molecules": {"Zr(N(CH3)2)4": {"spin": "singlet", "reacting_bonds": ["Zr–N 2.05 Å, order 0.90"], "charges_e": ["Zr +0.67"], "dipole_D": 0.02, "symmetry_number": 2}, "cyclo[NHSiH2NHSiH2]": {"spin": "singlet", "reacting_bonds": ["Si–N 1.73 Å, order 1.05"], "charges_e": ["Si +0.42"], "dipole_D": 0.0, "symmetry_number": 4}, "Zr(NHSiH2NHSiH2N(CH3)2)(N(CH3)2)3": {"spin": "singlet", "reacting_bonds": ["Zr–N 2.12 Å, order 0.87", "Si–N 1.77 Å, order 0.89"], "charges_e": ["Zr +0.65", "Si +0.40"], "dipole_D": 2.69, "symmetry_number": 1}}, "the_parted_bond_in_the_product": "Zr–N 2.58 Å, order 0.19", "reaction_enthalpy_at_298_K_kJ_mol": {"ωB97M-V": -139.2, "PW6B95-D3(BJ)": -129.3, "PBE0-D3(BJ)": -130.3, "r²SCAN-D4": -128.6, "range": "10.6 kJ/mol, 8% of their mean size", "signs": "agree"}, "of_which_zero_point_kJ_mol": 13.3, "reaction_entropy_at_298_K_J_mol_K": -206.3, "ωB97M-V_reaction_free_energy_at_1_bar_kJ_mol": {"100 °C": -62.6, "200 °C": -42.8, "300 °C": -23.4, "400 °C": -4.2}, "paths": [{"whole_spin": "singlet", "tries": 372, "path": "The lowest found. A lower one may exist.", "stages": [{"no_barrier": "On the potential the free reactants can fall together into an intermediate with both the old and the new bonds with no barrier. ωB97X-D3(BJ) single points at 19 places on that approach, from +8 to -108 kJ/mol over those molecules in their lowest spins, show none over 4 kJ/mol, though one between two of them wouldn't show, and that functional and basis tend to bind more than ωB97M-V does."}, {"saddle_between": "an intermediate with both the old and the new bonds and the product, by descents on the potential, whose saddle is like this one", "imaginary_mode_cm-1": "90i", "enthalpy_over_the_free_reactants_at_298_K_kJ_mol": {"ωB97M-V": -76.3, "PW6B95-D3(BJ)": -79.5, "PBE0-D3(BJ)": -75.5, "r²SCAN-D4": -68.0, "range": "11.5 kJ/mol, 15% of their mean size", "signs": "agree"}, "of_which_zero_point_kJ_mol": 15.8, "entropy_at_298_K_J_mol_K": -227.1, "parting": ["Zr–N 2.30 Å, order 0.43", "Si–N 1.88 Å, order 0.73"], "forming": ["Zr–N 2.36 Å, order 0.36", "Si–N 1.97 Å, order 0.61"], "charge_on_the_first_reactants_atoms_e": 0.17, "structure_Å": "Zr 0.00 0.00 0.00; C 0.58 2.70 1.79; H -0.43 2.49 2.18; H 1.17 3.15 2.61; H 0.48 3.44 0.98; N 1.20 1.47 1.31; C 2.48 1.80 0.66; H 3.17 2.27 1.38; H 2.33 2.50 -0.18; H 2.97 0.91 0.26; C -2.52 1.62 -0.88; H -2.92 2.50 -0.34; H -2.89 1.70 -1.93; H -2.97 0.72 -0.44; N -1.08 1.56 -0.83; C -0.49 2.72 -1.46; H 0.61 2.68 -1.43; H -0.78 2.81 -2.52; H -0.79 3.67 -0.97; C 1.00 -0.23 -2.98; H 2.06 -0.21 -3.30; H 0.62 0.80 -2.98; H 0.44 -0.79 -3.76; N 0.84 -0.84 -1.67; C 1.31 -2.21 -1.65; H 1.09 -2.69 -0.68; H 2.40 -2.28 -1.82; H 0.81 -2.82 -2.43; C -2.12 -0.51 1.96; H -1.70 0.50 2.15; H -3.20 -0.37 1.79; H -1.97 -1.09 2.89; N -1.47 -1.12 0.82; C -2.00 -2.42 0.47; H -1.45 -2.85 -0.38; H -3.07 -2.35 0.17; H -1.94 -3.13 1.31; N 1.21 -1.42 3.63; H 0.76 -1.54 4.52; Si 1.50 -2.46 2.33; H 0.40 -3.39 1.94; H 2.75 -3.26 2.32; N 1.67 -1.05 1.31; H 2.52 -0.97 0.76; Si 1.47 0.15 2.75; H 0.34 0.84 3.46; H 2.79 0.69 3.18"}], "lowest_complexes_found": [{"what": "an intermediate with both the old and the new bonds", "enthalpy_over_the_free_reactants_at_298_K_kJ_mol": {"ωB97M-V": -78.6, "PW6B95-D3(BJ)": -86.2, "PBE0-D3(BJ)": -77.1, "r²SCAN-D4": -69.3, "range": "16.9 kJ/mol, 22% of their mean size", "signs": "agree"}, "entropy_at_298_K_J_mol_K": -220.1, "parting": ["Zr–N 2.30 Å, order 0.40", "Si–N 1.81 Å, order 0.85"], "forming": ["Zr–N 2.45 Å, order 0.32", "Si–N 1.96 Å, order 0.69"], "other_bonds_between_the_two": ["Zr–Si 2.86 Å, order 0.19", "Zr–H 2.38 Å, order 0.17"], "charge_on_the_first_reactants_atoms_e": 0.08}, {"what": "the reactants' complex", "enthalpy_over_the_free_reactants_at_298_K_kJ_mol": {"ωB97M-V": -66.2, "PW6B95-D3(BJ)": -73.2, "PBE0-D3(BJ)": -68.9, "r²SCAN-D4": -62.0, "range": "11.2 kJ/mol, 17% of their mean size", "signs": "agree"}, "entropy_at_298_K_J_mol_K": -210.1, "parting": ["Zr–N 2.34 Å, order 0.35", "Si–N 1.73 Å, order 1.15"], "forming": ["Zr–N 4.18 Å, order 0.00", "Si–N 1.82 Å, order 0.82"], "other_bonds_between_the_two": ["Zr–Si 2.79 Å, order 0.31", "Zr–H 2.35 Å, order 0.18", "Zr–H 2.03 Å, order 0.35"], "charge_on_the_first_reactants_atoms_e": 0.12}]}], "rates": {"°C": [100, 200, 300, 400], "log10_rate_constant_cm3_per_molecule_and_s": {"ωB97M-V": [-9.6, -9.8, -10.7, -11.5], "PW6B95-D3(BJ)": [-9.6, -9.7, -10.4, -11.3], "PBE0-D3(BJ)": [-9.6, -9.8, -10.8, -11.6], "r²SCAN-D4": [-9.6, -10.4, -11.4, -12.1], "range": [0.0, 0.7, 1.0, 0.8]}, "ωB97M-V_log10_chance_per_collision": [0.0, -0.3, -1.2, -2.1], "ωB97M-V_limited_at_300_°C_by": "a saddle", "ωB97M-V_tunnelling_factor_at_the_highest_saddle": [1.0, 1.0, 1.0, 1.0]}, "doubts": ["Some of these results are doubtful; see the notes after them."], "notes_on_the_results": {"doubts": ["In the product the new group has bent back and binds the metal again (Zr–N 2.58 Å, order 0.19), which lowers its enthalpy and entropy. A surface may not allow that, unless it's by a neighbouring group of the site itself.", "cyclo[NHSiH2NHSiH2] has an imaginary mode, of 164i cm⁻¹, which is counted as real. A lower structure may lie near.", "Its highest saddle lies below the free reactants in electronic energy, where transition-state theory overstates the rate."]}, "run_times": ["search over shapes, conformers and spins, with the learned potential OrbMol-v2, 2 runs (37 to 47 atoms): 177 to 517 s each on 16 vCPUs (AMD EPYC).", "ωB97X-D3(BJ) relaxations and vibrations, and single points in four functionals, in PySCF (37 atoms): 5,723 s on 16 vCPUs (AMD EPYC).", "search over shapes, conformers and spins, with the learned potential OrbMol-v2 (10 atoms): 28 s on 4 vCPUs (AMD EPYC).", "ωB97X-D3(BJ) relaxations and vibrations, and single points in four functionals, in PySCF (10 atoms): 187 s on 8 vCPUs (AMD EPYC).", "ωB97X-D3(BJ) relaxations and vibrations, and single points in four functionals, in PySCF, 2 runs (47 atoms): 13,495 to 15,398 s each on 32 vCPUs (AMD EPYC, Intel Xeon).", "search for a reaction's path, with the learned potential OrbMol-v2 (47 atoms): 5,064 s on 16 vCPUs (AMD EPYC).", "ωB97X-D3(BJ) single points along a path, in PySCF (47 atoms): 1,229 s on 32 vCPUs (AMD EPYC).", "ωB97X-D3(BJ) saddle search and vibrations, and single points in four functionals, in PySCF (47 atoms): 13,692 s on 32 vCPUs (AMD EPYC).", "ωB97X-D3(BJ) relaxation of a complex, its vibrations, and single points in four functionals, in PySCF, 2 runs (47 atoms): 15,906 to 20,406 s each on 32 vCPUs (AMD EPYC, Intel Xeon).", "search for a reaction's path, with the learned potential OrbMol-v2 (47 atoms): 4,422 s on 32 vCPUs (Intel Xeon)."]}